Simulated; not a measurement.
{"material": "P6₃/mmc Nb₄AlC₃(0001) on F-43m BN(110)", "family": "metals on semiconductors and insulators", "design": {"substrate": "BN F-43m", "film": "Nb4AlC3", "fit": 1}, "method": "One abrupt interface between two stoichiometric slabs in vacuum, at 0 K, with the film strained to the substrate. Indices are on the axes of each space group's standard setting. Each crystal was relaxed beforehand in r²SCAN+rVV10 in VASP. The learned potential PET-MAD ranked its faces and endings, and with D3 chose the arrangement, and but for magnetic metals and some other magnets set the film's thinning and inner displacements and each slab's far face, which DFT holds as they are. r²SCAN+rVV10 in our DFT code (PAW, 480 eV, dipole correction) relaxed up to 6 Å on each side of the interface, and the same atoms of each slab alone, for up to three pairs of endings. The values are those of the pair with the highest work of separation less the cost of its two cuts, which is the potential's less what the bare slabs gain in DFT. Band edges are those of the unstrained bulk crystals in HSE06, plus any spin–orbit shift from r²SCAN in VASP, lined up by the atoms' potentials in each slab's middle, and followed to the interface along any field there.", "check_against_measurements": {"summary": "The barriers were compared with published measurements on 249 pairs, whatever face was measured and with a pair's two barriers related by its measured gap, and were 0.45 eV off for electrons and 0.53 for holes (root mean square), with the largest misses on wide gaps. Their differences between two substrates under one metal beat predicting none, though for electrons only narrowly without the gaps of over 5 eV, but those between two metals on one substrate didn't: they were 0.44 eV off against 0.38, though 70% of those measured at 0.2 eV or more had the right sign. The works were compared with those of 62 pairs, mostly from liquid drops on ceramics or glass and then raised by 28% (the median by which the solid metals' calculated surface energies exceed their liquids' measured surface tensions), and were 0.76 J/m² too high on average, most of all on nitrides, SiC and diamond, and their differences were worse than predicting none (1.04 against 0.54 J/m²). The dipole is unchecked. Where two metals' barriers were calculated to differ by 0.65 eV or more, the measured difference was typically a third of that, so a ranking of metals is the calculation's, and may not hold in real contacts. The 25 electron barriers that were calculated at 0.6 eV or less, with 1.5 eV or more for holes, were 0.5 eV too low on average. About a fifth of the library was added after this comparison: most of its magnets, ordered alloys and semimetals, every crystal of over 24 atoms, and those with Pr, Nd or a noble gas. Eleven electron barriers with those metals, seven of them Cr's, were then 0.77 eV off, or 0.43 without Cr on BN, which was 2.2 eV too low. Three more were stopped unfinished.", "properties": {"electron barrier": {"bar": "missed, with an error in a change of substrate of 0.63 eV, against a bar of 0.40 and 1.31 for predicting no change", "least_change_taken_as_resolved": "0.65 eV"}, "hole barrier": {"bar": "missed, with an error in a change of substrate of 0.80 eV, against a bar of 0.40 and 1.71 for predicting no change", "least_change_taken_as_resolved": "0.8 eV"}}, "failed": {"a barrier's change between two metals on one substrate": "an error of 0.44 eV, against a bar of 0.40 and 0.38 for predicting no change", "work of separation": "an error in a change of 1.04 J/m², against a bar of 0.45 and 0.54 for predicting no change"}}, "known_limit": "Against measurements of liquid metals on crystals with a gap, this method's works of separation did worse than predicting no change. They are those of ideal, clean faces, and can be many times the measured ones, above all on diamond, SiC and nitrides. Our DFT code often warns that a k-mesh, which is shifted off Γ, lacks the crystal's symmetry. For 107 bulk crystals with that warning, the HSE06 gaps were within 0.1 eV of VASP's. Its effect on the slabs is untested.", "warnings": ["Nothing tests how far the two crystals would react in time, or whether this interface could be grown. Other faces, endings or oxygen contents can give very different values."], "substrate": {"formula": "BN", "space_group": "F-43m", "lattice_lengths_A": [3.611, 3.611, 3.611], "face": "(110)", "cells_in_the_ending": 1, "outer_planes_before_relaxing": "BN, BN at 1.3 Å, BN at 2.6 Å", "on_the_relaxed_bare_face": "each element's outermost atom lies at a depth of 0.0 Å for N and 0.2 Å for B", "hse06_gap_eV": 5.79, "r2scan_rvv10_gap_without_spin_orbit_coupling_eV": 4.96, "spin_orbit_coupling_included": false, "bare_ionisation_energy_eV": 7.94, "bare_electron_affinity_eV": 2.15}, "film": {"formula": "Nb4AlC3", "space_group": "P6_3/mmc", "lattice_lengths_A": [3.135, 3.135, 24.262], "face": "(0001)", "cells_in_the_ending": 1, "outer_planes_before_relaxing": "Nb, C at 1.2 Å, Nb at 2.5 Å", "on_the_relaxed_bare_face": "each element's outermost atom lies at a depth of 0.0 Å for Nb, 1.1 Å for C and 9.9 Å for Al", "note": "The lattice lengths are the unstrained crystal's, and the bare levels the strained film's.", "bare_work_function_eV": 4.61}, "fit": "10 cells of Nb₄AlC₃(0001) on 9 of BN(110), with [14-50] along [3-3-2], in 83.0 Å² and 278 atoms; the film is strained by +2.2% and −4.7% in the plane and +1.2% along its normal", "values": {"electron_barrier_eV": 3.02, "hole_barrier_eV": 2.77, "work_of_separation_J_per_m2": 2.72, "shortest_distance_across_A": 2.14, "interface_dipole_eV": -0.56}, "standard_errors": {}, "definitions": {"electron_barrier_eV": "The substrate's conduction edge less the Fermi level.", "hole_barrier_eV": "The Fermi level less the substrate's valence edge.", "work_of_separation_J_per_m2": "The energy to part the interface into two relaxed slabs, with the film still strained.", "shortest_distance_across_A": "The shortest distance between an atom of the substrate and one of the film.", "interface_dipole_eV": "How far joining raises the film's levels against the substrate's, from where a common vacuum level puts them."}, "search": ["the learned potential PET-MAD, with D3's dispersion, relaxed 32 placings of 2 pairs of endings, and has a work of separation of 3.02 J/m² for this one", "BN ends, before relaxing and in one cell of its face, in BN, BN at 1.3 Å, BN at 2.6 Å", "Nb₄AlC₃ ends, before relaxing and in one cell of its face, in Nb, C at 1.2 Å, Nb at 2.5 Å"], "other_endings": [], "bonding": "shortest distance across 2.14 Å (Nb–N, the film's atom first); contacts within 1.17 times their covalent radii and 0.7 Å of both atoms' shortest: Nb–N 14.5 per nm² at 2.14–2.66 Å, Nb–B 18.1 per nm² at 2.25–2.82 Å", "structure": {"cell_A": [[7.659, 3.611, 0.0], [-7.659, 7.221, 0.0], [0.0, 0.0, 38.4]], "symbols": "B N B N B N B N B N B N B N B N B N B N B N B N B N B N B N B N B N B N B N B N B N B N B N B N B N B N B N B N B N B N B N B N B N B N B N B N B N B N B N B N B N B N B N B N B N B N B N B N B N B N B N B N B N B N B N B N B N B N B N B N B N B N B N B N B N B N B N B N B N B N B N B N B N B N B N B N B N B N B N B N B N B N B N B N B N B N B N B N B N B N B N B N B N B N B N B N B N B N B N Al Nb C Nb C Nb C Nb Al Nb C Nb C Nb C Nb Al Nb C Nb C Nb C Nb Al Nb C Nb C Nb C Nb Al Nb C Nb C Nb C Nb Al Nb C Nb C Nb C Nb Al Nb C Nb C Nb C Nb Al Nb C Nb C Nb C Nb Al Nb C Nb C Nb C Nb Al Nb C Nb C Nb C Nb", "substrate_atoms": 198, "positions_from_the_learned_potential_A": [[2.55, 3.42, 7.09], [3.83, 2.76, 6.87], [-3.83, 9.02, 8.09], [-5.11, 8.14, 8.11], [-5.11, 7.22, 9.43], [3.83, 2.71, 9.42], [3.83, 1.81, 10.68], [-5.11, 8.12, 10.68], [2.55, 3.61, 11.96], [3.83, 2.71, 11.96], [3.83, 1.81, 13.24], [-5.11, 8.12, 13.24], [-5.11, 7.22, 14.51], [3.83, 2.71, 14.51], [-3.83, 9.03, 15.79], [-5.11, 8.12, 15.79], [-5.1, 7.22, 17.04], [3.83, 2.72, 17.08], [3.84, 1.81, 18.35], [-5.11, 8.16, 18.32], [-5.12, 7.19, 19.47], [3.85, 2.75, 19.66], [-2.55, 7.03, 7.09], [-1.28, 6.38, 6.87], [-1.28, 5.41, 8.09], [-2.55, 4.53, 8.11], [-2.55, 3.61, 9.43], [-1.28, 6.32, 9.42], [-1.28, 5.42, 10.68], [-2.55, 4.51, 10.68], [-2.55, 7.22, 11.96], [-1.28, 6.32, 11.96], [-1.28, 5.42, 13.24], [-2.55, 4.51, 13.24], [-2.55, 3.61, 14.51], [-1.28, 6.32, 14.51], [-1.28, 5.42, 15.79], [-2.55, 4.51, 15.79], [-2.56, 3.61, 17.06], [-1.28, 6.32, 17.05], [-1.29, 5.4, 18.31], [-2.56, 4.52, 18.35], [-2.52, 3.55, 19.57], [-1.31, 6.3, 19.52], [5.11, 3.42, 7.09], [-1.28, 9.99, 6.87], [-1.28, 9.02, 8.09], [-2.55, 8.14, 8.11], [-2.55, 7.22, 9.43], [-1.28, 9.93, 9.42], [-1.28, 9.03, 10.68], [-2.55, 8.12, 10.68], [5.11, 3.61, 11.96], [-1.28, 9.93, 11.96], [-1.28, 9.03, 13.24], [-2.55, 8.12, 13.24], [-2.55, 7.22, 14.51], [-1.28, 9.93, 14.51], [-1.28, 9.03, 15.79], [-2.55, 8.12, 15.79], [-2.55, 7.22, 17.05], [-1.28, 9.93, 17.07], [-1.27, 9.01, 18.35], [-2.56, 8.15, 18.36], [-2.58, 7.13, 19.56], [-1.27, 9.96, 19.62], [-0.0, 3.42, 7.09], [1.28, 2.76, 6.87], [1.28, 1.8, 8.09], [-0.0, 0.92, 8.11], [0.0, 10.83, 9.43], [1.28, 2.71, 9.42], [1.28, 1.81, 10.68], [0.0, 0.9, 10.68], [-0.0, 3.61, 11.96], [1.28, 2.71, 11.96], [1.28, 1.81, 13.24], [0.0, 0.9, 13.24], [7.66, 3.61, 14.51], [1.28, 2.71, 14.51], [1.28, 1.81, 15.79], [-0.0, 0.9, 15.79], [0.0, 10.82, 17.03], [1.28, 2.72, 17.05], [1.29, 1.82, 18.31], [0.01, 0.92, 18.3], [0.0, 10.77, 19.42], [1.31, 2.71, 19.55], [-0.0, 7.03, 7.09], [1.28, 6.38, 6.87], [1.28, 5.41, 8.09], [-0.0, 4.53, 8.11], [0.0, 3.61, 9.43], [1.28, 6.32, 9.42], [1.28, 5.42, 10.68], [0.0, 4.51, 10.68], [-0.0, 7.22, 11.96], [1.28, 6.32, 11.96], [1.28, 5.42, 13.24], [-0.0, 4.51, 13.24], [0.0, 3.61, 14.51], [1.28, 6.32, 14.51], [1.28, 5.42, 15.79], [-0.0, 4.51, 15.79], [0.0, 3.62, 17.04], [1.28, 6.32, 17.07], [1.27, 5.42, 18.34], [0.01, 4.53, 18.33], [0.04, 3.55, 19.52], [1.26, 6.33, 19.66], [-0.0, 10.64, 7.09], [-6.38, 6.38, 6.87], [1.28, 9.02, 8.09], [-0.0, 8.14, 8.11], [0.0, 7.22, 9.43], [-6.38, 6.32, 9.42], [1.28, 9.03, 10.68], [-0.0, 8.12, 10.68], [7.66, 3.61, 11.96], [-6.38, 6.32, 11.96], [1.28, 9.03, 13.24], [-0.0, 8.12, 13.24], [-0.0, 7.22, 14.51], [-6.38, 6.32, 14.51], [1.28, 9.03, 15.79], [-0.0, 8.12, 15.79], [-0.0, 7.22, 17.04], [-6.38, 6.31, 17.08], [1.27, 9.0, 18.36], [-0.01, 8.13, 18.34], [-0.06, 7.13, 19.52], [-6.39, 6.34, 19.65], [2.55, 7.03, 7.09], [3.83, 6.38, 6.87], [3.83, 5.41, 8.09], [2.55, 4.53, 8.11], [2.55, 3.61, 9.43], [3.83, 6.32, 9.42], [3.83, 5.42, 10.68], [2.55, 4.51, 10.68], [2.55, 7.22, 11.96], [3.83, 6.32, 11.96], [3.83, 5.42, 13.24], [2.55, 4.51, 13.24], [2.55, 3.61, 14.51], [3.83, 6.32, 14.51], [3.83, 5.42, 15.79], [2.55, 4.51, 15.79], [2.56, 3.62, 17.06], [3.83, 6.32, 17.07], [3.84, 5.42, 18.36], [2.56, 4.55, 18.36], [2.56, 3.59, 19.57], [3.85, 6.32, 19.64], [-5.11, 7.03, 7.09], [-3.83, 6.38, 6.87], [-3.83, 5.41, 8.09], [2.55, 8.14, 8.11], [2.55, 7.22, 9.43], [-3.83, 6.32, 9.42], [-3.83, 5.42, 10.68], [2.55, 8.12, 10.68], [-5.11, 7.22, 11.96], [-3.83, 6.32, 11.96], [-3.83, 5.42, 13.24], [2.55, 8.12, 13.24], [2.55, 7.22, 14.51], [-3.83, 6.32, 14.51], [-3.83, 5.42, 15.79], [2.55, 8.12, 15.79], [2.55, 7.22, 17.06], [-3.83, 6.32, 17.06], [-3.84, 5.4, 18.35], [2.54, 8.12, 18.37], [2.54, 7.15, 19.58], [-3.87, 6.36, 19.52], [-2.55, 3.42, 7.09], [-1.28, 2.76, 6.87], [-1.28, 1.8, 8.09], [5.11, 4.53, 8.11], [5.11, 3.61, 9.43], [-1.28, 2.71, 9.42], [-1.28, 1.81, 10.68], [5.11, 4.51, 10.68], [-2.55, 3.61, 11.96], [-1.28, 2.71, 11.96], [-1.28, 1.81, 13.24], [5.11, 4.51, 13.24], [5.11, 3.61, 14.51], [-1.28, 2.71, 14.51], [-1.28, 1.81, 15.79], [5.11, 4.51, 15.79], [5.11, 3.61, 17.05], [-1.27, 2.71, 17.05], [-1.27, 1.81, 18.32], [5.11, 4.53, 18.33], [5.14, 3.56, 19.51], [-1.24, 2.73, 19.53], [2.92, 3.86, 31.53], [4.67, 4.33, 29.3], [3.37, 5.53, 28.11], [2.84, 3.84, 26.79], [4.6, 4.31, 25.46], [3.29, 5.5, 24.1], [2.68, 3.78, 22.81], [4.31, 4.37, 21.53], [0.62, 1.69, 31.53], [2.37, 2.16, 29.3], [1.07, 3.36, 28.11], [0.54, 1.67, 26.79], [2.31, 2.15, 25.46], [0.98, 3.33, 24.13], [0.45, 1.62, 22.74], [2.18, 2.13, 21.55], [-0.14, 4.58, 31.53], [1.6, 5.05, 29.3], [0.3, 6.25, 28.11], [-0.23, 4.56, 26.79], [1.52, 5.03, 25.45], [0.22, 6.25, 24.09], [-0.32, 4.54, 22.82], [1.39, 5.0, 21.55], [-0.91, 7.47, 31.53], [0.84, 7.94, 29.3], [-0.46, 9.14, 28.11], [-0.99, 7.45, 26.79], [0.77, 7.93, 25.44], [-0.52, 9.13, 24.07], [-1.03, 7.47, 22.71], [0.86, 7.87, 21.49], [5.98, 3.14, 31.53], [-7.59, 7.22, 29.3], [-1.23, 1.2, 28.11], [5.9, 3.12, 26.79], [0.02, 10.81, 25.45], [6.37, 4.78, 24.12], [5.76, 3.18, 22.74], [-0.1, 10.69, 21.63], [-2.44, 2.41, 31.53], [-0.69, 2.89, 29.3], [-1.99, 4.08, 28.11], [-2.52, 2.4, 26.79], [-0.77, 2.87, 25.47], [-2.07, 4.06, 24.13], [5.07, 5.95, 22.82], [-0.88, 2.86, 21.63], [-3.21, 5.3, 31.53], [-1.46, 5.78, 29.3], [-2.76, 6.97, 28.11], [-3.29, 5.28, 26.79], [-1.53, 5.76, 25.45], [-2.82, 6.98, 24.1], [-3.3, 5.29, 22.79], [-1.57, 5.76, 21.58], [-3.97, 8.19, 31.53], [-2.23, 8.66, 29.3], [4.13, 2.64, 28.11], [-4.06, 8.17, 26.79], [-2.28, 8.65, 25.45], [4.09, 2.62, 24.08], [-4.09, 8.18, 22.71], [-2.3, 8.71, 21.54], [2.15, 6.75, 31.53], [-3.76, 3.61, 29.3], [-5.06, 4.81, 28.11], [2.07, 6.73, 26.79], [3.82, 7.19, 25.47], [2.56, 8.41, 24.13], [1.98, 6.66, 22.8], [3.8, 7.19, 21.67], [-6.27, 6.03, 31.53], [-4.52, 6.5, 29.3], [-5.82, 7.69, 28.11], [-6.35, 6.01, 26.79], [-4.58, 6.48, 25.45], [-5.88, 7.7, 24.11], [1.3, 9.59, 22.79], [-4.62, 6.48, 21.58]], "relaxed_positions_A": [[2.55, 3.42, 7.09], [3.83, 2.76, 6.87], [-3.83, 9.02, 8.09], [-5.11, 8.14, 8.11], [-5.11, 7.22, 9.43], [3.83, 2.71, 9.42], [3.83, 1.81, 10.68], [-5.11, 8.12, 10.68], [2.55, 3.61, 11.96], [3.83, 2.71, 11.96], [3.83, 1.81, 13.24], [-5.11, 8.12, 13.24], [-5.11, 7.22, 14.51], [3.83, 2.71, 14.51], [-3.83, 9.03, 15.79], [-5.11, 8.12, 15.79], [-5.1, 7.21, 17.06], [3.83, 2.71, 17.08], [3.83, 1.8, 18.37], [-5.12, 8.15, 18.34], [-5.15, 7.18, 19.51], [3.83, 2.75, 19.66], [-2.55, 7.03, 7.09], [-1.28, 6.38, 6.87], [-1.28, 5.41, 8.09], [-2.55, 4.53, 8.11], [-2.55, 3.61, 9.43], [-1.28, 6.32, 9.42], [-1.28, 5.42, 10.68], [-2.55, 4.51, 10.68], [-2.55, 7.22, 11.96], [-1.28, 6.32, 11.96], [-1.28, 5.42, 13.24], [-2.55, 4.51, 13.24], [-2.55, 3.61, 14.51], [-1.28, 6.32, 14.51], [-1.28, 5.42, 15.79], [-2.55, 4.51, 15.79], [-2.56, 3.6, 17.06], [-1.28, 6.31, 17.05], [-1.29, 5.39, 18.33], [-2.56, 4.51, 18.35], [-2.48, 3.55, 19.55], [-1.32, 6.28, 19.53], [5.11, 3.42, 7.09], [-1.28, 9.99, 6.87], [-1.28, 9.02, 8.09], [-2.55, 8.14, 8.11], [-2.55, 7.22, 9.43], [-1.28, 9.93, 9.42], [-1.28, 9.03, 10.68], [-2.55, 8.12, 10.68], [5.11, 3.61, 11.96], [-1.28, 9.93, 11.96], [-1.28, 9.03, 13.24], [-2.55, 8.12, 13.24], [-2.55, 7.22, 14.51], [-1.28, 9.93, 14.51], [-1.28, 9.03, 15.79], [-2.55, 8.12, 15.79], [-2.56, 7.21, 17.07], [-1.27, 9.92, 17.07], [-1.28, 8.99, 18.36], [-2.57, 8.14, 18.37], [-2.6, 7.13, 19.6], [-1.28, 9.93, 19.63], [-0.0, 3.42, 7.09], [1.28, 2.76, 6.87], [1.28, 1.8, 8.09], [-0.0, 0.92, 8.11], [0.0, 10.83, 9.43], [1.28, 2.71, 9.42], [1.28, 1.81, 10.68], [0.0, 0.9, 10.68], [0.0, 3.61, 11.96], [1.28, 2.71, 11.96], [1.28, 1.81, 13.24], [0.0, 0.9, 13.24], [7.66, 3.61, 14.51], [1.28, 2.71, 14.51], [1.28, 1.81, 15.79], [0.0, 0.9, 15.79], [0.0, 10.82, 17.05], [1.28, 2.71, 17.05], [1.28, 1.8, 18.34], [0.0, 0.91, 18.32], [-0.0, 10.74, 19.43], [1.31, 2.72, 19.55], [-0.0, 7.03, 7.09], [1.28, 6.38, 6.87], [1.28, 5.41, 8.09], [-0.0, 4.53, 8.11], [0.0, 3.61, 9.43], [1.28, 6.32, 9.42], [1.28, 5.42, 10.68], [0.0, 4.51, 10.68], [0.0, 7.22, 11.96], [1.28, 6.32, 11.96], [1.28, 5.42, 13.24], [0.0, 4.51, 13.24], [0.0, 3.61, 14.51], [1.28, 6.32, 14.51], [1.28, 5.42, 15.79], [0.0, 4.51, 15.79], [0.01, 3.61, 17.06], [1.28, 6.32, 17.07], [1.28, 5.43, 18.35], [0.02, 4.54, 18.34], [0.05, 3.57, 19.51], [1.27, 6.36, 19.7], [-0.0, 10.64, 7.09], [-6.38, 6.38, 6.87], [1.28, 9.02, 8.09], [-0.0, 8.14, 8.11], [0.0, 7.22, 9.43], [-6.38, 6.32, 9.42], [1.28, 9.03, 10.68], [0.0, 8.12, 10.68], [7.66, 3.61, 11.96], [-6.38, 6.32, 11.96], [1.28, 9.03, 13.24], [0.0, 8.12, 13.24], [0.0, 7.22, 14.51], [-6.38, 6.32, 14.51], [1.28, 9.03, 15.79], [0.0, 8.12, 15.79], [-0.01, 7.21, 17.06], [-6.38, 6.31, 17.07], [1.26, 8.99, 18.37], [-0.02, 8.1, 18.35], [-0.08, 7.11, 19.54], [-6.42, 6.32, 19.61], [2.55, 7.03, 7.09], [3.83, 6.38, 6.87], [3.83, 5.41, 8.09], [2.55, 4.53, 8.11], [2.55, 3.61, 9.43], [3.83, 6.32, 9.42], [3.83, 5.42, 10.68], [2.55, 4.51, 10.68], [2.55, 7.22, 11.96], [3.83, 6.32, 11.96], [3.83, 5.42, 13.24], [2.55, 4.51, 13.24], [2.55, 3.61, 14.51], [3.83, 6.32, 14.51], [3.83, 5.42, 15.79], [2.55, 4.51, 15.79], [2.56, 3.62, 17.07], [3.83, 6.32, 17.08], [3.85, 5.42, 18.38], [2.56, 4.56, 18.37], [2.55, 3.6, 19.58], [3.88, 6.35, 19.65], [-5.11, 7.03, 7.09], [-3.83, 6.38, 6.87], [-3.83, 5.41, 8.09], [2.55, 8.14, 8.11], [2.55, 7.22, 9.43], [-3.83, 6.32, 9.42], [-3.83, 5.42, 10.68], [2.55, 8.12, 10.68], [-5.11, 7.22, 11.96], [-3.83, 6.32, 11.96], [-3.83, 5.42, 13.24], [2.55, 8.12, 13.24], [2.55, 7.22, 14.51], [-3.83, 6.32, 14.51], [-3.83, 5.42, 15.79], [2.55, 8.12, 15.79], [2.56, 7.22, 17.07], [-3.84, 6.31, 17.06], [-3.85, 5.4, 18.36], [2.54, 8.11, 18.36], [2.57, 7.15, 19.57], [-3.89, 6.35, 19.53], [-2.55, 3.42, 7.09], [-1.28, 2.76, 6.87], [-1.28, 1.8, 8.09], [5.11, 4.53, 8.11], [5.11, 3.61, 9.43], [-1.28, 2.71, 9.42], [-1.28, 1.81, 10.68], [5.11, 4.51, 10.68], [-2.55, 3.61, 11.96], [-1.28, 2.71, 11.96], [-1.28, 1.81, 13.24], [5.11, 4.51, 13.24], [5.11, 3.61, 14.51], [-1.28, 2.71, 14.51], [-1.28, 1.81, 15.79], [5.11, 4.51, 15.79], [5.11, 3.61, 17.06], [-1.27, 2.71, 17.06], [-1.26, 1.8, 18.35], [5.12, 4.52, 18.35], [5.13, 3.53, 19.53], [-1.22, 2.74, 19.54], [3.03, 3.85, 31.54], [4.78, 4.32, 29.32], [3.48, 5.52, 28.12], [2.95, 3.83, 26.81], [4.7, 4.3, 25.48], [3.42, 5.52, 24.14], [2.82, 3.79, 22.84], [4.51, 4.35, 21.66], [0.73, 1.68, 31.54], [2.48, 2.16, 29.32], [1.18, 3.35, 28.12], [0.65, 1.67, 26.81], [2.41, 2.14, 25.48], [1.11, 3.31, 24.12], [0.56, 1.62, 22.78], [2.32, 2.16, 21.52], [-0.03, 4.57, 31.54], [1.71, 5.05, 29.32], [0.41, 6.24, 28.12], [-0.12, 4.55, 26.81], [1.64, 5.03, 25.47], [0.36, 6.25, 24.13], [-0.19, 4.53, 22.85], [1.51, 5.03, 21.61], [-0.8, 7.46, 31.54], [0.95, 7.93, 29.32], [-0.35, 9.13, 28.12], [-0.88, 7.44, 26.81], [0.88, 7.93, 25.46], [-0.42, 9.11, 24.11], [-0.94, 7.44, 22.8], [0.95, 7.87, 21.54], [6.09, 3.13, 31.54], [-7.48, 7.21, 29.32], [-1.12, 1.19, 28.12], [6.01, 3.11, 26.81], [0.12, 10.8, 25.47], [6.46, 4.76, 24.15], [5.9, 3.15, 22.8], [0.02, 10.69, 21.68], [-2.33, 2.41, 31.54], [-0.58, 2.88, 29.32], [-1.88, 4.08, 28.12], [-2.41, 2.39, 26.81], [-0.65, 2.86, 25.49], [-1.95, 4.06, 24.13], [5.2, 5.97, 22.84], [-0.74, 2.82, 21.65], [-3.1, 5.3, 31.54], [-1.35, 5.77, 29.32], [-2.65, 6.96, 28.12], [-3.18, 5.28, 26.81], [-1.42, 5.76, 25.48], [-2.73, 6.94, 24.14], [-3.17, 5.28, 22.81], [-1.41, 5.77, 21.61], [-3.86, 8.18, 31.54], [-2.12, 8.66, 29.32], [4.24, 2.63, 28.12], [-3.95, 8.16, 26.81], [-2.18, 8.65, 25.46], [4.18, 2.6, 24.1], [-3.98, 8.17, 22.73], [-2.16, 8.67, 21.6], [2.26, 6.74, 31.54], [-3.65, 3.6, 29.32], [-4.95, 4.8, 28.12], [2.18, 6.72, 26.81], [3.94, 7.19, 25.49], [2.66, 8.41, 24.13], [2.09, 6.68, 22.84], [3.91, 7.18, 21.71], [-6.16, 6.02, 31.54], [-4.41, 6.49, 29.32], [-5.71, 7.69, 28.12], [-6.24, 6.0, 26.81], [-4.47, 6.48, 25.47], [-5.77, 7.69, 24.1], [1.43, 9.6, 22.8], [-4.45, 6.46, 21.62]], "largest_force_eV_per_A": 0.209}, "run_times": ["structure search with the learned potential PET-MAD and D3 (278 atoms): 1,308 s on 16 vCPUs (AMD EPYC).", "r²SCAN+rVV10 potentials and edges of a bulk crystal in our DFT code (2 atoms): 5 s on 16 vCPUs (AMD EPYC).", "HSE06 band edges of a bulk crystal in our DFT code (2 atoms): 6 s on 16 vCPUs (AMD EPYC).", "r²SCAN+rVV10 relaxation of a slab in our DFT code, 4 runs (80 to 278 atoms): 84 to 1,578 s each on 16 vCPUs (Intel Xeon).", "r²SCAN+rVV10 single point of a slab in our DFT code, 3 runs (80 to 278 atoms): 88 to 1,277 s each on 16 vCPUs (AMD EPYC, Intel Xeon)."]}